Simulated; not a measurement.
{"formula": "YAu4Ge2", "space_group": "Cmmm", "property": "Bader charges", "method": {"name": "r²SCAN, with Bader's analysis of the density", "program": "our DFT code", "known_error": "In our tests on over 100 crystals, our DFT code's and VASP's mean charges of an element differed by 0.01 e in the median, and by about 0.3 e at most, in perchlorates, where our DFT code's match a calculation with all the electrons."}, "notes": ["A Bader charge is not an oxidation state: in a salt it's usually smaller, and in an alloy it also counts how the atoms share the space.", "Our own script averages the atoms' charges, and gives any maximum of the density on a bond between two like atoms of a non-metal or metalloid to those atoms.", "Electrons between the atoms, as in an electride, count as an atom's unless the density has a maximum there.", "The values leave out spin–orbit coupling."], "caution": "The crystal's structure or ground state is in some doubt; see the notes after the results.", "values": {"mean_charges_e": {"Y": 1.83, "Au": -0.49, "Ge": 0.07}, "mean_basin_volumes_Å3": {"Y": 16.5, "Au": 21.1, "Ge": 16.9}}, "structure": {"cell": {"a": 4.434, "b": 13.871, "c": 4.385}, "sites": [["Y", "2a", 0, 0, 0], ["Au", "4i", 0, 0.3205, 0], ["Au", "4j", 0, 0.1738, 0.5], ["Ge", "4j", 0, 0.413, 0.5]], "relaxed_in": "r²SCAN", "starting_structure": "a guess, made by putting other elements into a structure that a learned potential had relaxed, and scaling its cell"}, "ground_state": {"method": "r²SCAN", "program": "our DFT code", "energy_above_hull_meV_per_atom": 85, "magnetic_order": "none"}, "notes_on_the_results": {"notes": ["The remaining notes are on the crystal's structure and ground state.", "The crystal's relaxation moved far from the starting structure."]}, "run_times": {"this_property": ["Our DFT code, r²SCAN single point with Bader charges (7 atoms, 672 k-points): 31 s on 4 vCPUs (AMD EPYC)."]}}